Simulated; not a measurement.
{"what": "One H atom of 5 eV hits a free monolayer of h-BN, along the normal, as an ion from a plasma would", "aimed_at": "point 1 of an evenly scattered sequence", "series": "Other records change one of the energy, the projectile, the angle, the aim and the surface.", "method": "Born–Oppenheimer dynamics on r²SCAN forces from plane-wave PAW DFT in VASP, at a cutoff of 400 eV, with the PAW files B_GW, N_GW_new and H_GW, the Γ point, Gaussian smearing of 0.08 eV and no dipole correction. Our script moved the atoms by velocity Verlet, with a varying time step. The slab was relaxed in r²SCAN, to forces of 0.01 eV/Å, and starts at rest, with no thermal or zero-point motion. The H arrives as a neutral atom with 5 eV far from the surface, and stands for an ion that has been neutralised on its way in. It starts spin-polarised, and the total spin is free to change. Atoms over 8.1 Å to the side of the first contact have a weak friction, which takes up what would have spread sideways, unless the projectile has touched them or they're off their sites. Spin-polarised states are tried as atoms come loose. They're also tried every 70 steps while a bond is broken. If a trial's state is lower, and the atom or group that gains the moment is loose, that gets the difference back as motion, having been pulled back by too high a state. Otherwise the difference is lost. Whatever comes clear of the slab is taken out of the cell, and its energy is corrected for the rest of its way by calculating it and the slab apart. The run ends 60 fs after the last atom had 1 eV or was on its way out, or at a limit of time or steps. It goes on for up to 510 fs after the hardest collision while a halogen, or a projectile heavier than He, is driven in and most of the energy is potential, since it may then rebound. If a bond has changed, or the slab has gained or lost an atom, it's then relaxed with its back held, which is a sudden quench.", "surface": "The sheet has the bulk crystal's lattice, and hangs free. The cell is B₇₅N₇₅, over 406 Å², and 0.0 Å thick.", "known_errors": "This is one trajectory, and no yield or mean. The first collision changes smoothly with the aim and the energy, but what leaves and what damage stays can change wholly with a shift of a few tenths of an Å, as a real surface's vibrations would bring. The surface is undamaged, where one under a plasma is soon disordered. The electrons stay in their ground state, so an ion's neutralisation energy and any heating of the electrons are left out. Along the part of its path that lies no more than 1 Å outside the slab, Lindhard and Scharff's formula puts the projectile's loss to them at 0.2 eV (3% of its energy), which is only a rough guide for so slow an atom, and ignores the slab's gap, which should lessen it. The usual cells' sizes and frictions were tested with the learned potential NEP89 and a ZBL repulsion, on 780 impacts of Ar at 25 to 75 eV on 13 surfaces, against cells of about 800 to 1,500 atoms, which for the amorphous ones were wider but no deeper. The projectile's fate was the same in 97%, and the energy that it kept differed by a mean 0.4% of the impact's. Where either cell lost an atom off its top, both lost as many in about 70%. The counts of broken bonds differed by 28% of their mean. The sheet has no substrate, which would stiffen it, and could catch or send back what passes through. This sort of impact hasn't been checked against measurements.", "depths": "Depths count down from the host's top, which is the highest atom of its own elements in the slab at rest, outside any loose molecule, and are negative above that. Bonds are judged by distance.", "first_atoms_near_the_line_of_flight_in_r²SCAN": [{"atom": "B", "depth_Å": 0.0, "off_the_line_by_Å": 0.71, "bonded_to": "3 N", "its_shortest_bond_Å": 1.44, "Bader_charge_e": 2.21}, {"atom": "N", "depth_Å": 0.0, "off_the_line_by_Å": 0.73, "bonded_to": "3 B", "its_shortest_bond_Å": 1.44, "Bader_charge_e": -2.22}, {"atom": "N", "depth_Å": 0.0, "off_the_line_by_Å": 1.88, "bonded_to": "3 B", "its_shortest_bond_Å": 1.44, "Bader_charge_e": -2.22}, {"atom": "B", "depth_Å": 0.0, "off_the_line_by_Å": 1.89, "bonded_to": "3 N", "its_shortest_bond_Å": 1.44, "Bader_charge_e": 2.22}], "outcome_in_r²SCAN": "The H is reflected, and keeps 3.38 eV (67.6% of its energy). Nothing else leaves within 81 fs. No bond is left broken or new.", "the_trajectory_in_r²SCAN": {"fs": 81, "steps": 86, "the_projectile's_greatest_depth_Å": -0.63, "its_closest_approaches_Å": {"B": 0.95, "N": 1.0}, "what_came_clear": [{"what": "H", "through": "the top", "clear_after_fs": 19, "kinetic_energy_far_away_eV": 3.38, "degrees_from_the_normal": 9, "turned_by_degrees": 171, "cost_of_the_rest_of_its_way_when_taken_out_eV": 0.04}], "greatest_kinetic_energy_of_one_of_the_slab's_atoms_eV": {"B": {"in_the_trajectory": 0.5, "from_a_head-on_collision_of_two_free_atoms": 1.56}, "N": {"in_the_trajectory": 0.38, "from_a_head-on_collision_of_two_free_atoms": 1.25}}, "where_the_energy_is_at_the_end_eV": {"the_motion_of_all_that_left": 3.38, "the_motion_of_all_that_stayed": 0.69, "potential_energy": 0.94, "taken_up_by_friction": 0.02, "lost_in_changes_of_electronic_state": 0.0, "lost_by_the_total's_error": -0.02}, "some_steps": {"columns": ["fs", "the projectile's depth, Å", "its kinetic energy, eV", "its nearest atom, Å", "the slab's kinetic energy, eV", "the potential energy, eV"], "rows": [[0.3, -2.76, 5.04, "B 2.85", 0.0, -0.04], [2.3, -2.13, 4.98, "B 2.25", 0.0, 0.01], [4.4, -1.5, 4.53, "B 1.66", 0.0, 0.45], [6.7, -0.88, 2.69, "B 1.11", 0.06, 2.23], [8.5, -0.63, 0.11, "B 0.95", 0.37, 4.53], [11.5, -0.99, 2.41, "N 1.23", 0.95, 1.62], [14.2, -1.62, 3.27, "N 1.81", 0.64, 1.09], [16.7, -2.24, 3.44, "N 2.44", 0.48, 1.07], [19.1, -2.86, 3.42, "N 3.09", 0.62, 0.96], [60.9, null, null, null, 0.76, 0.88]]}}, "the_hardest_collision": {"about": "The step with the greatest force on the projectile, before anything had left. Its potential energy counts from the slab at rest and the projectile far away, and is a single point in each method on r²SCAN's structures.", "fs": 8.5, "depth_Å": -0.63, "nearest_atom": "B", "distance_Å": 0.95, "r²SCAN_force_eV_per_Å": 14.8, "the_projectile's_kinetic_energy_eV": 0.11, "potential_energy_eV": {"r²SCAN": 4.53, "r²SCAN+rVV10": 4.51, "PBEsol": 4.23, "RPBE": 4.62}, "the_methods'_spread": "0.39 eV, which is 8% of the impact's energy"}, "starting_structure": {"about": "36 atoms at and beneath the first contact, relaxed in r²SCAN. All places are in Cartesian Å, with x and y from the aim, and z from the host's top. The line of flight crosses x = y = 0 at z = 2.00.", "cell": [[18.754, -10.828, 0.0], [0.0, 21.655, 0.0], [0.0, 0.0, 14.0]], "r²SCAN_gap_on_these_k-points_eV": 5.44, "atoms": ["B 0.60 0.39 0.00", "N -0.65 -0.33 0.00", "N 1.85 -0.33 0.00", "B -0.65 -1.77 0.00", "N 0.60 1.84 0.00", "B -1.90 0.39 0.00", "B 1.85 -1.77 0.00", "N 0.60 -2.50 0.00", "B -0.65 2.56 0.00", "N -1.90 1.84 0.00", "B 3.10 0.39 0.00", "N -1.90 -2.50 0.00", "B 1.85 2.56 0.00", "N -3.15 -0.33 0.00", "N 3.10 1.84 0.00", "B -3.15 -1.77 0.00", "N 3.10 -2.50 0.00", "B 0.60 -3.94 0.00", "N -0.65 4.00 0.00", "B -3.15 2.56 0.00", "N 4.35 -0.33 0.00", "B -1.90 -3.94 0.00", "N 1.85 4.00 0.00", "B -4.40 0.39 0.00", "B 4.35 -1.77 0.00", "N -0.65 -4.66 0.00", "B 0.60 4.72 0.00", "N -4.40 1.84 0.00", "B 3.10 -3.94 0.00", "N 1.85 -4.66 0.00", "B 4.35 2.56 0.00", "N -4.40 -2.50 0.00", "B -1.90 4.72 0.00", "N -3.15 4.00 0.00", "B 5.60 0.39 0.00", "N -3.15 -4.66 0.00"]}, "run_times": ["r²SCAN relaxation in VASP (150 atoms): 1,069 s on 32 vCPUs (AMD EPYC).", "single points of a free atom or molecule in VASP, in several spin states (r²SCAN) (1 atoms): 30 s on 16 vCPUs (AMD EPYC).", "a leg of a r²SCAN trajectory in VASP, 3 runs (151 atoms): 1,814 to 7,685 s each on 32 vCPUs (AMD EPYC, Intel Xeon).", "single points in VASP (r²SCAN, r²SCAN+rVV10, PBEsol, RPBE), 2 runs (150 to 151 atoms): 364 to 556 s each on 32 vCPUs (AMD EPYC, Intel Xeon).", "single points of a free atom or molecule in VASP, in several spin states (r²SCAN, r²SCAN+rVV10, PBEsol, RPBE) (1 atoms): 65 s on 16 vCPUs (AMD EPYC).", "r²SCAN single point in VASP, with Bader's charges by critic2 (150 atoms): 297 s on 32 vCPUs (Intel Xeon)."]}